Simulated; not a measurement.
{"material": "R-3m MgAl₂Se₄(0001) on F-43m CdTe(110)", "family": "junctions of semiconductors and insulators", "design": {"substrate": "CdTe", "film": "MgAl2Se4", "fit": 1}, "method": "One abrupt interface between two stoichiometric slabs in vacuum, at 0 K, with the film strained to the substrate. Indices are on the axes of each space group's standard setting. Each crystal was relaxed beforehand in r²SCAN+rVV10 in VASP. The learned potential PET-MAD ranked its faces and endings, and with D3 chose the arrangement, and but for magnetic metals and some other magnets set the film's thinning and inner displacements and each slab's far face, which DFT holds as they are. r²SCAN+rVV10 in our DFT code (PAW, 480 eV, dipole correction) relaxed up to 6 Å on each side of the interface, and the same atoms of each slab alone, for up to three pairs of endings. The values are those of the pair with the highest work of separation less the cost of its two cuts, which is the potential's less what the bare slabs gain in DFT. Band edges are those of the unstrained bulk crystals in HSE06, plus any spin–orbit shift from r²SCAN in VASP, lined up by the atoms' potentials in each slab's middle, and followed to the interface along any field there.", "check_against_measurements": {"summary": "The valence offsets were compared with published measurements on 103 pairs, whatever face was measured, and the conduction offsets on 40, many of them derived from measured gaps. They were 0.91 and 0.93 eV off (root mean square). Half of the valence offsets were within 0.38 eV, but 19 missed by over 1 eV, and the worst by 3.9 eV. Sorted afterwards, those with a face that is said to be made neutral by a partly filled plane, or with a warning of a field, did no better than predicting no change, and those with a gap of over 6 eV were about 1.2 eV off. The work and the dipole are unchecked. About a fifth of the library was added after this comparison: most of its magnets, ordered alloys and semimetals, every crystal of over 24 atoms, and those with Pr, Nd or a noble gas.", "properties": {"valence offset": {"bar": "missed, with a mean error in a change of 0.92 eV, against a bar of 0.35 and 1.76 for predicting no change", "least_change_taken_as_resolved": "0.95 eV"}, "conduction offset": {"bar": "missed, with a mean error in a change of 0.70 eV, against a bar of 0.35 and 1.42 for predicting no change", "least_change_taken_as_resolved": "0.95 eV"}}}, "known_limit": "Our DFT code often warns that a k-mesh, which is shifted off Γ, lacks the crystal's symmetry. For 107 bulk crystals with that warning, the HSE06 gaps were within 0.1 eV of VASP's. Its effect on the slabs is untested.", "warnings": ["Nothing tests how far the two crystals would react in time, or whether this interface could be grown. Other faces, endings or oxygen contents can give very different values."], "substrate": {"formula": "CdTe", "space_group": "F-43m", "lattice_lengths_A": [6.527, 6.527, 6.527], "face": "(110)", "cells_in_the_ending": 1, "outer_planes_before_relaxing": "CdTe, CdTe at 2.3 Å", "on_the_relaxed_bare_face": "each element's outermost atom lies at a depth of 0.0 Å for Te and 0.8 Å for Cd", "hse06_gap_eV": 1.29, "r2scan_rvv10_gap_without_spin_orbit_coupling_eV": 1.17, "spin_orbit_coupling_included": true, "bare_ionisation_energy_eV": 5.45, "bare_electron_affinity_eV": 4.16}, "film": {"formula": "MgAl2Se4", "space_group": "R-3m", "lattice_lengths_A": [3.874, 3.874, 38.571], "face": "(0001)", "cells_in_the_ending": 1, "outer_planes_before_relaxing": "Se, Al at 1.1 Å", "on_the_relaxed_bare_face": "each element's outermost atom lies at a depth of 0.0 Å for Se, 1.1 Å for Al and 4.8 Å for Mg", "note": "The lattice lengths are the unstrained crystal's, and the bare levels the strained film's.", "hse06_gap_eV": 1.96, "r2scan_rvv10_gap_without_spin_orbit_coupling_eV": 1.75, "spin_orbit_coupling_included": true, "bare_ionisation_energy_eV": 5.31, "bare_electron_affinity_eV": 3.35}, "fit": "12 cells of MgAl₂Se₄(0001) on 5 of CdTe(110), with [2-1-10] along [1-11], in 150.6 Å² and 268 atoms; the film is strained by −0.7% and −2.7% in the plane and +1.4% along its normal", "values": {"valence_offset_eV": 0.04, "conduction_offset_eV": 0.7, "work_of_separation_J_per_m2": 0.15, "shortest_distance_across_A": 3.68, "interface_dipole_eV": -0.1, "alignment": "between types I and II, as the two valence edges are nearly level"}, "standard_errors": {}, "definitions": {"valence_offset_eV": "The film's valence edge less the substrate's.", "conduction_offset_eV": "The film's conduction edge less the substrate's.", "work_of_separation_J_per_m2": "The energy to part the interface into two relaxed slabs, with the film still strained.", "shortest_distance_across_A": "The shortest distance between an atom of the substrate and one of the film.", "interface_dipole_eV": "How far joining raises the film's levels against the substrate's, from where a common vacuum level puts them."}, "search": ["the learned potential PET-MAD, with D3's dispersion, relaxed 32 placings, and has a work of separation of 0.17 J/m² for this one", "CdTe ends, before relaxing and in one cell of its face, in CdTe, CdTe at 2.3 Å", "MgAl₂Se₄ ends, before relaxing and in one cell of its face, in Se, Al at 1.1 Å"], "other_endings": [], "bonding": "shortest distance across 3.68 Å (Se–Te, the film's atom first); contacts within 1.17 times their covalent radii and 0.7 Å of both atoms' shortest: none", "structure": {"cell_A": [[-9.23, 6.527, 0.0], [-4.615, -13.054, 0.0], [0.0, 0.0, 60.48]], "symbols": "Cd Te Cd Te Cd Te Cd Te Cd Te Cd Te Cd Te Cd Te Cd Te Cd Te Cd Te Cd Te Cd Te Cd Te Cd Te Cd Te Cd Te Cd Te Cd Te Cd Te Cd Te Cd Te Cd Te Cd Te Cd Te Cd Te Cd Te Cd Te Cd Te Cd Te Cd Te Cd Te Cd Te Cd Te Cd Te Cd Te Cd Te Cd Te Cd Te Cd Te Cd Te Cd Te Cd Te Cd Te Cd Te Cd Te Cd Te Cd Te Cd Te Cd Te Se Al Se Mg Se Al Se Se Al Se Mg Se Al Se Se Al Se Mg Se Al Se Se Al Se Mg Se Al Se Se Al Se Mg Se Al Se Se Al Se Mg Se Al Se Se Al Se Mg Se Al Se Se Al Se Mg Se Al Se Se Al Se Mg Se Al Se Se Al Se Mg Se Al Se Se Al Se Mg Se Al Se Se Al Se Mg Se Al Se Se Al Se Mg Se Al Se Se Al Se Mg Se Al Se Se Al Se Mg Se Al Se Se Al Se Mg Se Al Se Se Al Se Mg Se Al Se Se Al Se Mg Se Al Se Se Al Se Mg Se Al Se Se Al Se Mg Se Al Se Se Al Se Mg Se Al Se Se Al Se Mg Se Al Se Se Al Se Mg Se Al Se Se Al Se Mg Se Al Se", "substrate_atoms": 100, "positions_from_the_learned_potential_A": [[-6.93, -2.79, 7.42], [-9.23, -1.49, 6.62], [-9.23, -6.6, 9.04], [-6.93, -4.95, 9.16], [-6.92, -3.26, 11.43], [-9.23, -1.63, 11.43], [-9.23, -0.0, 13.73], [-6.92, -4.9, 13.73], [-6.92, -3.26, 16.04], [-9.23, -1.63, 16.04], [-9.23, -6.53, 18.35], [-6.92, -4.9, 18.35], [-6.92, -3.26, 20.66], [-9.23, -1.63, 20.66], [-9.23, -6.53, 22.96], [-6.92, -4.9, 22.96], [-6.95, -3.34, 25.36], [-9.24, -1.67, 25.25], [-9.22, -6.08, 27.0], [-6.92, -4.76, 27.78], [-6.93, 3.73, 7.42], [-9.23, 5.04, 6.62], [-9.23, -0.07, 9.04], [-6.93, 1.58, 9.16], [-6.92, 3.26, 11.43], [-9.23, 4.9, 11.43], [-9.23, 6.53, 13.73], [-6.92, 1.63, 13.73], [-6.92, 3.26, 16.04], [-9.23, 4.9, 16.04], [-9.23, -0.0, 18.35], [-6.92, 1.63, 18.35], [-6.92, 3.26, 20.66], [-9.23, 4.9, 20.66], [-9.23, -0.0, 22.96], [-6.92, 1.63, 22.96], [-6.92, 3.2, 25.35], [-9.23, 4.85, 25.23], [-9.24, 0.47, 27.01], [-6.9, 1.76, 27.75], [-2.31, -2.79, 7.42], [-4.62, -1.49, 6.62], [-4.62, -6.6, 9.04], [-2.31, -4.95, 9.16], [-2.31, -3.26, 11.43], [-4.62, -1.63, 11.43], [-4.62, -0.0, 13.73], [-2.31, -4.9, 13.73], [-2.31, -3.26, 16.04], [-4.62, -1.63, 16.04], [-4.62, -6.53, 18.35], [-2.31, -4.9, 18.35], [-2.31, -3.26, 20.66], [-4.62, -1.63, 20.66], [-4.62, -6.53, 22.96], [-2.31, -4.9, 22.96], [-2.3, -3.32, 25.34], [-4.63, -1.71, 25.21], [-4.61, -6.05, 26.99], [-2.31, -4.71, 27.76], [-6.93, -9.32, 7.42], [-9.23, -8.01, 6.62], [-4.62, -0.07, 9.04], [-2.31, 1.58, 9.16], [-6.92, -9.79, 11.43], [-9.23, -8.16, 11.43], [-9.23, -6.53, 13.73], [-2.31, 1.63, 13.73], [-6.92, -9.79, 16.04], [-9.23, -8.16, 16.04], [-4.62, -0.0, 18.35], [-2.31, 1.63, 18.35], [-6.92, -9.79, 20.66], [-9.23, -8.16, 20.66], [-4.62, -0.0, 22.96], [-2.31, 1.63, 22.96], [-6.92, -9.84, 25.33], [-9.23, -8.2, 25.23], [-4.63, 0.44, 26.93], [-6.96, -11.29, 27.71], [-11.54, -2.79, 7.42], [-4.62, -8.01, 6.62], [-9.23, 6.46, 9.04], [-11.54, -4.95, 9.16], [-11.54, -3.26, 11.43], [-4.62, -8.16, 11.43], [-4.62, -6.53, 13.73], [-11.54, -4.9, 13.73], [-11.54, -3.26, 16.04], [-4.62, -8.16, 16.04], [0.0, 0.0, 18.35], [-11.54, -4.9, 18.35], [-11.54, -3.26, 20.66], [-4.62, -8.16, 20.66], [0.0, 0.0, 22.96], [-11.54, -4.9, 22.96], [-11.54, -3.34, 25.37], [-4.61, -8.2, 25.24], [-4.63, -12.6, 27.0], [-11.54, -4.79, 27.77], [-6.98, -9.26, 53.86], [-3.64, 1.99, 52.78], [-3.58, 2.04, 50.5], [-6.92, -9.22, 49.05], [-6.04, -11.22, 47.59], [-9.1, -9.03, 45.31], [-6.91, -9.2, 44.22], [-6.04, -11.23, 40.84], [-6.93, -9.22, 39.75], [-6.91, -9.2, 37.47], [-9.1, -9.03, 36.01], [-3.6, 2.01, 34.55], [-3.55, 2.05, 32.26], [-9.07, -9.0, 31.17], [-2.75, -0.01, 53.86], [-4.02, -1.82, 52.78], [-3.96, -1.77, 50.5], [-2.69, 0.03, 49.05], [-1.8, -1.98, 47.59], [-4.87, 0.22, 45.31], [-2.68, 0.05, 44.22], [-1.81, -1.98, 40.84], [-2.7, 0.03, 39.75], [-2.68, 0.05, 37.47], [-4.87, 0.21, 36.01], [-3.98, -1.8, 34.55], [-3.93, -1.76, 32.27], [-4.83, 0.25, 31.18], [-3.13, -3.82, 53.86], [-4.41, -5.62, 52.78], [-4.35, -5.57, 50.5], [-3.08, -3.78, 49.05], [-2.19, -5.79, 47.59], [-5.25, -3.59, 45.31], [-3.07, -3.76, 44.22], [-2.19, -5.79, 40.84], [-3.08, -3.78, 39.75], [-3.07, -3.76, 37.47], [-5.26, -3.59, 36.01], [-4.37, -5.61, 34.56], [-4.32, -5.57, 32.28], [-5.2, -3.57, 31.18], [-3.52, -7.63, 53.86], [-4.79, -9.43, 52.78], [-4.73, -9.38, 50.5], [-3.46, -7.58, 49.05], [-11.8, -3.07, 47.59], [-5.64, -7.4, 45.31], [-3.45, -7.57, 44.22], [-11.81, -3.07, 40.84], [-3.47, -7.59, 39.75], [-3.45, -7.57, 37.47], [-5.64, -7.4, 36.01], [-4.75, -9.4, 34.58], [-4.7, -9.36, 32.3], [-5.59, -7.36, 31.19], [-13.13, -4.91, 53.86], [-0.56, -0.19, 52.78], [-0.5, -0.14, 50.5], [-13.08, -4.86, 49.05], [-12.19, -6.87, 47.59], [-6.02, -11.2, 45.31], [-13.07, -4.85, 44.22], [-12.19, -6.87, 40.84], [-13.08, -4.87, 39.75], [-13.07, -4.85, 37.47], [-6.02, -11.21, 36.01], [-0.52, -0.17, 34.57], [-0.48, -0.14, 32.29], [-5.96, -11.17, 31.23], [-8.9, 4.34, 53.86], [-10.17, 2.53, 52.78], [-10.12, 2.58, 50.5], [-8.85, 4.38, 49.05], [-7.96, 2.37, 47.59], [-1.79, -1.96, 45.31], [-8.84, 4.4, 44.22], [-7.96, 2.37, 40.84], [-8.85, 4.38, 39.75], [-8.83, 4.4, 37.47], [-1.79, -1.96, 36.01], [-10.14, 2.56, 34.57], [-10.1, 2.6, 32.29], [-1.74, -1.93, 31.18], [-9.28, 0.53, 53.86], [-10.56, -1.27, 52.78], [-10.5, -1.22, 50.5], [-9.23, 0.58, 49.05], [-8.34, -1.43, 47.59], [-2.18, -5.76, 45.31], [-9.22, 0.59, 44.22], [-8.35, -1.44, 40.84], [-9.24, 0.57, 39.75], [-9.22, 0.59, 37.47], [-2.18, -5.77, 36.01], [-10.52, -1.26, 34.58], [-10.47, -1.23, 32.3], [-2.12, -5.75, 31.24], [-9.67, -3.28, 53.86], [-10.94, -5.08, 52.78], [-10.89, -5.03, 50.5], [-9.61, -3.23, 49.05], [-8.73, -5.24, 47.59], [-11.79, -3.05, 45.31], [-9.61, -3.22, 44.22], [-8.73, -5.24, 40.84], [-9.62, -3.24, 39.75], [-9.6, -3.22, 37.47], [-11.79, -3.05, 36.01], [-10.91, -5.06, 34.56], [-10.88, -5.04, 32.27], [-11.75, -3.01, 31.21], [-10.05, -7.09, 53.86], [-6.71, 4.17, 52.78], [-6.66, 4.22, 50.5], [-10.0, -7.04, 49.05], [-9.11, -9.05, 47.59], [-12.18, -6.85, 45.31], [-9.99, -7.02, 44.22], [-9.12, -9.05, 40.84], [-10.01, -7.05, 39.75], [-9.99, -7.02, 37.47], [-12.18, -6.86, 36.01], [-6.67, 4.19, 34.56], [-6.63, 4.22, 32.28], [-12.16, -6.84, 31.18], [-5.82, 2.16, 53.86], [-7.1, 0.36, 52.78], [-7.04, 0.41, 50.5], [-5.77, 2.21, 49.05], [-4.88, 0.2, 47.59], [-7.95, 2.39, 45.31], [-5.76, 2.22, 44.22], [-4.89, 0.2, 40.84], [-5.78, 2.2, 39.75], [-5.76, 2.22, 37.47], [-7.95, 2.39, 36.01], [-7.06, 0.37, 34.55], [-7.03, 0.42, 32.26], [-7.93, 2.44, 31.21], [-6.21, -1.65, 53.86], [-7.48, -3.45, 52.78], [-7.43, -3.4, 50.5], [-6.15, -1.6, 49.05], [-5.27, -3.61, 47.59], [-8.33, -1.41, 45.31], [-6.14, -1.59, 44.22], [-5.27, -3.61, 40.84], [-6.16, -1.61, 39.75], [-6.14, -1.58, 37.47], [-8.33, -1.42, 36.01], [-7.44, -3.42, 34.54], [-7.39, -3.39, 32.25], [-8.3, -1.38, 31.17], [-6.59, -5.45, 53.86], [-7.87, -7.26, 52.78], [-7.81, -7.21, 50.5], [-6.54, -5.41, 49.05], [-5.65, -7.42, 47.59], [-8.72, -5.22, 45.31], [-6.53, -5.39, 44.22], [-5.65, -7.42, 40.84], [-6.55, -5.41, 39.75], [-6.53, -5.39, 37.47], [-8.72, -5.23, 36.01], [-7.83, -7.24, 34.55], [-7.79, -7.21, 32.26], [-8.69, -5.2, 31.19]], "relaxed_positions_A": [[-6.93, -2.79, 7.42], [-9.23, -1.49, 6.62], [-9.23, -6.6, 9.04], [-6.93, -4.95, 9.16], [-6.92, -3.26, 11.43], [-9.23, -1.63, 11.43], [-9.23, 0.0, 13.73], [-6.92, -4.9, 13.73], [-6.92, -3.26, 16.04], [-9.23, -1.63, 16.04], [-9.23, -6.53, 18.35], [-6.92, -4.9, 18.35], [-6.92, -3.26, 20.66], [-9.23, -1.63, 20.66], [-9.23, -6.53, 22.96], [-6.92, -4.9, 22.96], [-6.94, -3.34, 25.34], [-9.24, -1.67, 25.24], [-9.22, -6.09, 27.01], [-6.93, -4.75, 27.76], [-6.93, 3.73, 7.42], [-9.23, 5.04, 6.62], [-9.23, -0.07, 9.04], [-6.93, 1.58, 9.16], [-6.92, 3.26, 11.43], [-9.23, 4.9, 11.43], [-9.23, 6.53, 13.73], [-6.92, 1.63, 13.73], [-6.92, 3.26, 16.04], [-9.23, 4.9, 16.04], [-9.23, 0.0, 18.35], [-6.92, 1.63, 18.35], [-6.92, 3.26, 20.66], [-9.23, 4.9, 20.66], [-9.23, 0.0, 22.96], [-6.92, 1.63, 22.96], [-6.92, 3.2, 25.33], [-9.22, 4.86, 25.23], [-9.24, 0.47, 27.01], [-6.89, 1.76, 27.72], [-2.31, -2.79, 7.42], [-4.62, -1.49, 6.62], [-4.62, -6.6, 9.04], [-2.31, -4.95, 9.16], [-2.31, -3.26, 11.43], [-4.62, -1.63, 11.43], [-4.62, 0.0, 13.73], [-2.31, -4.9, 13.73], [-2.31, -3.26, 16.04], [-4.62, -1.63, 16.04], [-4.62, -6.53, 18.35], [-2.31, -4.9, 18.35], [-2.31, -3.26, 20.66], [-4.62, -1.63, 20.66], [-4.62, -6.53, 22.96], [-2.31, -4.9, 22.96], [-2.3, -3.31, 25.31], [-4.63, -1.71, 25.2], [-4.61, -6.06, 27.0], [-2.31, -4.7, 27.73], [-6.93, -9.32, 7.42], [-9.23, -8.01, 6.62], [-4.62, -0.07, 9.04], [-2.31, 1.58, 9.16], [-6.92, -9.79, 11.43], [-9.23, -8.16, 11.43], [-9.23, -6.53, 13.73], [-2.31, 1.63, 13.73], [-6.92, -9.79, 16.04], [-9.23, -8.16, 16.04], [-4.62, 0.0, 18.35], [-2.31, 1.63, 18.35], [-6.92, -9.79, 20.66], [-9.23, -8.16, 20.66], [-4.62, 0.0, 22.96], [-2.31, 1.63, 22.96], [-6.92, -9.84, 25.32], [-9.23, -8.2, 25.23], [-4.61, 0.43, 26.94], [-6.95, -11.27, 27.72], [-11.54, -2.79, 7.42], [-4.62, -8.01, 6.62], [-9.23, 6.46, 9.04], [-11.54, -4.95, 9.16], [-11.54, -3.26, 11.43], [-4.62, -8.16, 11.43], [-4.62, -6.53, 13.73], [-11.54, -4.9, 13.73], [-11.54, -3.26, 16.04], [-4.62, -8.16, 16.04], [0.0, 0.0, 18.35], [-11.54, -4.9, 18.35], [-11.54, -3.26, 20.66], [-4.62, -8.16, 20.66], [0.0, 0.0, 22.96], [-11.54, -4.9, 22.96], [-11.54, -3.34, 25.35], [-4.61, -8.2, 25.24], [-4.63, -12.59, 27.01], [-11.53, -4.77, 27.76], [-6.97, -9.26, 53.9], [-3.63, 1.99, 52.81], [-3.58, 2.04, 50.53], [-6.92, -9.22, 49.08], [-6.03, -11.23, 47.62], [-9.1, -9.03, 45.34], [-6.91, -9.2, 44.26], [-6.03, -11.23, 40.87], [-6.93, -9.22, 39.79], [-6.91, -9.2, 37.5], [-9.1, -9.04, 36.05], [-3.6, 2.01, 34.57], [-3.55, 2.05, 32.3], [-9.08, -9.01, 31.19], [-2.74, -0.02, 53.9], [-4.02, -1.82, 52.81], [-3.96, -1.77, 50.53], [-2.69, 0.03, 49.08], [-1.8, -1.98, 47.62], [-4.87, 0.22, 45.34], [-2.68, 0.04, 44.26], [-1.8, -1.98, 40.87], [-2.69, 0.02, 39.79], [-2.68, 0.05, 37.5], [-4.87, 0.21, 36.05], [-3.98, -1.79, 34.58], [-3.94, -1.76, 32.3], [-4.84, 0.25, 31.21], [-3.13, -3.82, 53.9], [-4.4, -5.63, 52.81], [-4.35, -5.58, 50.53], [-3.07, -3.78, 49.08], [-2.19, -5.79, 47.62], [-5.25, -3.59, 45.34], [-3.06, -3.76, 44.26], [-2.19, -5.79, 40.87], [-3.08, -3.78, 39.79], [-3.06, -3.76, 37.5], [-5.25, -3.6, 36.05], [-4.37, -5.6, 34.59], [-4.33, -5.57, 32.31], [-5.21, -3.56, 31.2], [-3.51, -7.63, 53.9], [-4.79, -9.43, 52.81], [-4.73, -9.38, 50.53], [-3.46, -7.58, 49.08], [-11.8, -3.07, 47.62], [-5.63, -7.4, 45.34], [-3.45, -7.57, 44.26], [-11.8, -3.07, 40.87], [-3.46, -7.59, 39.79], [-3.45, -7.57, 37.5], [-5.64, -7.4, 36.05], [-4.75, -9.4, 34.6], [-4.7, -9.36, 32.32], [-5.61, -7.37, 31.2], [-13.13, -4.91, 53.9], [-0.56, -0.19, 52.81], [-0.5, -0.14, 50.53], [-13.07, -4.87, 49.08], [-12.18, -6.87, 47.62], [-6.02, -11.21, 45.34], [-13.06, -4.85, 44.26], [-12.19, -6.88, 40.87], [-13.08, -4.87, 39.79], [-13.06, -4.85, 37.5], [-6.02, -11.21, 36.05], [-0.52, -0.17, 34.6], [-0.48, -0.14, 32.32], [-5.95, -11.17, 31.26], [-8.9, 4.34, 53.9], [-10.17, 2.53, 52.81], [-10.11, 2.58, 50.53], [-8.84, 4.38, 49.08], [-7.95, 2.37, 47.62], [-1.79, -1.96, 45.34], [-8.83, 4.4, 44.26], [-7.96, 2.37, 40.87], [-8.85, 4.38, 39.79], [-8.83, 4.4, 37.5], [-1.79, -1.96, 36.05], [-10.14, 2.56, 34.6], [-10.11, 2.6, 32.33], [-1.75, -1.93, 31.21], [-9.28, 0.53, 53.9], [-10.55, -1.28, 52.81], [-10.5, -1.22, 50.53], [-9.23, 0.57, 49.08], [-8.34, -1.44, 47.62], [-2.17, -5.77, 45.34], [-9.22, 0.59, 44.26], [-8.34, -1.44, 40.87], [-9.23, 0.57, 39.79], [-9.22, 0.59, 37.5], [-2.17, -5.77, 36.05], [-10.51, -1.26, 34.61], [-10.48, -1.22, 32.33], [-2.13, -5.75, 31.26], [-9.66, -3.28, 53.9], [-10.94, -5.08, 52.81], [-10.88, -5.03, 50.53], [-9.61, -3.23, 49.08], [-8.72, -5.24, 47.62], [-11.79, -3.05, 45.34], [-9.6, -3.22, 44.26], [-8.73, -5.24, 40.87], [-9.62, -3.24, 39.79], [-9.6, -3.22, 37.5], [-11.79, -3.05, 36.05], [-10.9, -5.06, 34.58], [-10.88, -5.03, 32.3], [-11.76, -3.01, 31.24], [-10.05, -7.09, 53.9], [-6.71, 4.16, 52.81], [-6.65, 4.21, 50.53], [-9.99, -7.04, 49.08], [-9.11, -9.05, 47.62], [-12.17, -6.85, 45.34], [-9.99, -7.03, 44.26], [-9.11, -9.05, 40.87], [-10.0, -7.05, 39.79], [-9.98, -7.03, 37.5], [-12.17, -6.86, 36.05], [-6.67, 4.19, 34.59], [-6.64, 4.23, 32.3], [-12.16, -6.84, 31.2], [-5.82, 2.16, 53.9], [-7.09, 0.36, 52.81], [-7.04, 0.41, 50.53], [-5.76, 2.21, 49.08], [-4.88, 0.2, 47.62], [-7.94, 2.39, 45.34], [-5.76, 2.22, 44.26], [-4.88, 0.19, 40.87], [-5.77, 2.2, 39.79], [-5.75, 2.22, 37.5], [-7.94, 2.39, 36.05], [-7.06, 0.38, 34.58], [-7.03, 0.42, 32.29], [-7.94, 2.43, 31.24], [-6.2, -1.65, 53.9], [-7.48, -3.45, 52.81], [-7.42, -3.4, 50.53], [-6.15, -1.6, 49.08], [-5.26, -3.61, 47.62], [-8.33, -1.42, 45.34], [-6.14, -1.59, 44.26], [-5.27, -3.61, 40.87], [-6.16, -1.61, 39.79], [-6.14, -1.59, 37.5], [-8.33, -1.42, 36.05], [-7.44, -3.43, 34.56], [-7.4, -3.39, 32.28], [-8.31, -1.38, 31.2], [-6.59, -5.46, 53.9], [-7.86, -7.26, 52.81], [-7.81, -7.21, 50.53], [-6.53, -5.41, 49.08], [-5.65, -7.42, 47.62], [-8.71, -5.22, 45.34], [-6.53, -5.39, 44.26], [-5.65, -7.42, 40.87], [-6.54, -5.41, 39.79], [-6.52, -5.39, 37.5], [-8.71, -5.23, 36.05], [-7.83, -7.24, 34.57], [-7.81, -7.21, 32.29], [-8.7, -5.2, 31.21]], "largest_force_eV_per_A": 0.076}, "run_times": ["structure search with the learned potential PET-MAD and D3 (268 atoms): 454 s on 16 vCPUs (AMD EPYC).", "r²SCAN+rVV10 potentials and edges of a bulk crystal in our DFT code, 2 runs (2 to 7 atoms): 4 to 10 s each on 16 vCPUs (AMD EPYC).", "HSE06 band edges of a bulk crystal in our DFT code, 2 runs (2 to 7 atoms): 9 to 10 s each on 16 vCPUs (AMD EPYC).", "r²SCAN+rVV10 relaxation of a slab in our DFT code, 3 runs (100 to 268 atoms): 179 to 1,351 s each on 16 vCPUs (AMD EPYC, Intel Xeon).", "r²SCAN+rVV10 single point of a slab in our DFT code, 3 runs (100 to 268 atoms): 82 to 527 s each on 16 vCPUs (AMD EPYC)."]}